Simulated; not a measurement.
{"series": "Reactions with PH3 in the gas: protolysis, by its H–PH2, at a precursor's CH3O", "what_changes": "the precursor, which may be a fragment of one or the product of its earlier exchanges, and may never have been made", "about": "These values are gathered from the members' own records, and the series may have further members that aren't given here. A pair of members is compared in the methods that have both. The methods disagree on it if two put it in opposite orders, each by more than any stated margin, and it's otherwise too close to tell if one is within that margin. Signs are counted likewise. A percentage is null where the mean size is within the margin. Agreement between methods doesn't show that they're right.", "quantities": [{"quantity": "the reaction's enthalpy at 298 K, in kJ/mol", "methods_and_checks": ["Single points in def2-TZVPD in PySCF, on ωB97X-D3(BJ) structures (or in a few cases ωB97X-V's) that the learned potential OrbMol-v2 proposed, with harmonic thermal terms. Each is one reaction of free molecules in the gas, which was listed by rule, and the pair may react faster in another way. Against measurements on small molecules, ωB97M-V missed three of our five marks. Its reaction enthalpies are off by 7 kJ/mol on average (8%) in 27 cases with no transition metal, which passed, and by 20 (24%) in 14 with one, which missed. Its 16 rates of abstraction are off threefold on average, which passed. Its 12 other rates are off twentyfold, and their changes between like cases by 106%, which missed. The worst are its only two of transition metals: Ti(NMe2)4 with NH3 is ten million times too slow, for no known reason, and Fe(CO)4 with H2, which changes spin, 20,000 times too fast. Its 20 activation energies are off by 7 kJ/mol (42%), which missed. In that order CCSD(T), which lacks that Ti case, is off by 6%, 16%, elevenfold, eightfold and 21%. Four more cases have no calculated rate. Nearly all the rates are of silanes and germanes, and none is of Mo, W, Ru, Rh or Ir, nor of an exchange between centres, a silylation, an addition to an oxo or a transfer of O."], "members": [{"member": "Hf(CH3O)4 + PH3 → Hf(CH3O)3(PH2) + CH3OH", "ωB97M-V": 111.1, "PW6B95-D3(BJ)": 108.9, "PBE0-D3(BJ)": 99.7, "r²SCAN-D4": 108.3}, {"member": "Si(OCH3)4 + PH3 → CH3OSi(OCH3)(PH2)OCH3 + CH3OH", "ωB97M-V": 107.9, "PW6B95-D3(BJ)": 102.2, "PBE0-D3(BJ)": 91.9, "r²SCAN-D4": 103.7}], "agreement": {"margin": 4.0, "all methods": {"on_each_member's_sign": {"agree": 2, "disagree": 0}, "on_each_pair's_order": {"agree": 0, "disagree": 0, "too_close_to_tell": 1}}, "PW6B95-D3(BJ) against ωB97M-V": {"on_each_member's_sign": {"agree": 2, "disagree": 0}, "on_each_pair's_order": {"agree": 0, "disagree": 0, "too_close_to_tell": 1}, "mean_difference": -3.95, "mean_absolute_difference_as_percent_of_the_mean_size": 3.6, "mean_absolute_difference_in_changes_between_members_as_percent_of_their_mean_size": null}, "PBE0-D3(BJ) against ωB97M-V": {"on_each_member's_sign": {"agree": 2, "disagree": 0}, "on_each_pair's_order": {"agree": 0, "disagree": 0, "too_close_to_tell": 1}, "mean_difference": -13.7, "mean_absolute_difference_as_percent_of_the_mean_size": 12.5, "mean_absolute_difference_in_changes_between_members_as_percent_of_their_mean_size": null}, "r²SCAN-D4 against ωB97M-V": {"on_each_member's_sign": {"agree": 2, "disagree": 0}, "on_each_pair's_order": {"agree": 0, "disagree": 0, "too_close_to_tell": 1}, "mean_difference": -3.5, "mean_absolute_difference_as_percent_of_the_mean_size": 3.2, "mean_absolute_difference_in_changes_between_members_as_percent_of_their_mean_size": null}}}, {"quantity": "the enthalpy of the fastest path's highest saddle over the free reactants at 298 K, in kJ/mol", "methods_and_checks": ["Single points in def2-TZVPD in PySCF, on ωB97X-D3(BJ) structures (or in a few cases ωB97X-V's) that the learned potential OrbMol-v2 proposed, with harmonic thermal terms. Each is one reaction of free molecules in the gas, which was listed by rule, and the pair may react faster in another way. Against measurements on small molecules, ωB97M-V missed three of our five marks. Its reaction enthalpies are off by 7 kJ/mol on average (8%) in 27 cases with no transition metal, which passed, and by 20 (24%) in 14 with one, which missed. Its 16 rates of abstraction are off threefold on average, which passed. Its 12 other rates are off twentyfold, and their changes between like cases by 106%, which missed. The worst are its only two of transition metals: Ti(NMe2)4 with NH3 is ten million times too slow, for no known reason, and Fe(CO)4 with H2, which changes spin, 20,000 times too fast. Its 20 activation energies are off by 7 kJ/mol (42%), which missed. In that order CCSD(T), which lacks that Ti case, is off by 6%, 16%, elevenfold, eightfold and 21%. Four more cases have no calculated rate. Nearly all the rates are of silanes and germanes, and none is of Mo, W, Ru, Rh or Ir, nor of an exchange between centres, a silylation, an addition to an oxo or a transfer of O."], "members": [{"member": "Hf(CH3O)4 + PH3 → Hf(CH3O)3(PH2) + CH3OH", "ωB97M-V": 102.9, "PW6B95-D3(BJ)": 103.0, "PBE0-D3(BJ)": 87.4, "r²SCAN-D4": 85.1}, {"member": "Si(OCH3)4 + PH3 → CH3OSi(OCH3)(PH2)OCH3 + CH3OH", "ωB97M-V": 207.6, "PW6B95-D3(BJ)": 202.1, "PBE0-D3(BJ)": 191.3, "r²SCAN-D4": 195.7}], "agreement": {"margin": 4.0, "all methods": {"on_each_member's_sign": {"agree": 2, "disagree": 0}, "on_each_pair's_order": {"agree": 1, "disagree": 0}}, "PW6B95-D3(BJ) against ωB97M-V": {"on_each_member's_sign": {"agree": 2, "disagree": 0}, "on_each_pair's_order": {"agree": 1, "disagree": 0}, "mean_difference": -2.7, "mean_absolute_difference_as_percent_of_the_mean_size": 1.8, "mean_absolute_difference_in_changes_between_members_as_percent_of_their_mean_size": 5.3}, "PBE0-D3(BJ) against ωB97M-V": {"on_each_member's_sign": {"agree": 2, "disagree": 0}, "on_each_pair's_order": {"agree": 1, "disagree": 0}, "mean_difference": -15.9, "mean_absolute_difference_as_percent_of_the_mean_size": 10.2, "mean_absolute_difference_in_changes_between_members_as_percent_of_their_mean_size": 0.8}, "r²SCAN-D4 against ωB97M-V": {"on_each_member's_sign": {"agree": 2, "disagree": 0}, "on_each_pair's_order": {"agree": 1, "disagree": 0}, "mean_difference": -14.9, "mean_absolute_difference_as_percent_of_the_mean_size": 9.6, "mean_absolute_difference_in_changes_between_members_as_percent_of_their_mean_size": 5.6}}}]}